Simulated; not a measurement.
{"material": "amorphous Al₆₀Ta₃₀Si₁₀ oxide", "family": "silicate, aluminate and oxynitride glasses", "design": {"Al": 60, "Mg": 0, "Sr": 0, "La": 0, "Y": 0, "Sc": 0, "Ta": 30, "Ti": 0, "nitrogen": 0}, "nominal_atomic_percent": {"Al": 21.05, "Ta": 10.53, "Si": 3.51, "O": 64.91}, "method": "One small cell of this glass, which a learned potential quenched from the melt. r²SCAN in the DFT code relaxed the atoms without spin, in a cell whose volume the potential had set, and HSE06 was run on the result. A gap lies between a cell's highest filled and lowest empty levels at Γ, so tail and defect states count. The formation energy is from the elements' crystals and O₂ and N₂ molecules, with no correction. The quench is many orders of magnitude faster than any real melt's, and the glass has no hydrogen or pores, so a deposited film may be denser or lighter. This composition may crystallise or unmix when it is really melted.", "check_against_measurements": "None of these values has been checked against measurements.", "atoms_in_the_cell": {"Al": 16, "O": 50, "Si": 3, "Ta": 8}, "shows_crystalline_order": false, "formation_energy_ev_per_atom": -3.046, "r2scan_gap_ev": 4.072, "hse06_gap_ev": 5.26, "relaxation": {"converged": true, "steps": 8, "energy_change_ev": -0.162, "largest_force_left_ev_per_angstrom": 0.019}, "structure_from_the_learned_potential": {"cubic_cell_side_angstrom": 10.093, "positions_angstrom": {"Al": [[6.774, 5.448, 7.268], [4.54, 6.524, 3.581], [1.675, 0.449, 3.014], [8.805, 3.178, 5.941], [4.22, 1.921, 4.337], [7.436, 9.976, 9.818], [2.567, 1.232, 0.113], [3.16, 9.198, 5.156], [4.281, 9.448, 2.324], [7.31, 7.487, 4.694], [0.679, 3.894, 0.322], [9.905, 1.723, 8.646], [6.671, 7.492, 1.581], [5.652, 3.032, 6.663], [0.69, 4.76, 7.538], [6.894, 4.397, 1.867]], "O": [[8.749, 1.134, 10.018], [5.672, 2.328, 8.245], [3.843, 2.441, 0.1], [4.03, 3.26, 5.684], [1.069, 8.898, 3.11], [4.172, 5.556, 0.041], [2.527, 7.947, 0.986], [0.102, 6.641, 1.383], [7.183, 9.716, 8.088], [5.794, 1.796, 5.325], [7.526, 5.961, 1.23], [5.217, 7.82, 8.543], [4.56, 9.364, 6.212], [6.054, 0.843, 0.28], [3.927, 2.931, 2.935], [8.436, 1.634, 5.192], [5.436, 5.122, 2.641], [9.995, 5.935, 6.538], [0.303, 5.165, 9.24], [1.119, 6.195, 4.096], [2.039, 4.149, 1.296], [9.959, 7.926, 8.876], [9.607, 4.148, 4.754], [4.042, 5.96, 5.17], [7.493, 2.943, 2.77], [1.851, 8.787, 6.216], [0.136, 0.289, 7.779], [2.36, 4.735, 7.058], [6.674, 6.968, 6.302], [3.194, 5.991, 2.516], [2.801, 0.726, 4.412], [1.121, 2.253, 9.745], [5.081, 8.272, 1.171], [8.72, 6.67, 4.335], [5.253, 0.504, 3.319], [5.897, 3.547, 0.651], [6.211, 7.427, 3.339], [2.517, 10.013, 9.043], [2.506, 7.349, 8.467], [9.178, 3.619, 0.971], [7.269, 3.913, 6.488], [7.754, 5.948, 8.624], [2.9, 0.409, 1.698], [9.828, 3.116, 7.466], [7.932, 0.347, 2.576], [7.791, 8.353, 0.454], [7.17, 9.19, 5.218], [0.397, 1.554, 2.565], [3.69, 8.301, 3.662], [5.088, 4.826, 7.246]], "Si": [[5.453, 2.246, 9.823], [9.884, 5.733, 4.927], [3.732, 4.803, 6.241]], "Ta": [[7.079, 0.757, 4.258], [9.009, 6.639, 9.864], [3.877, 4.229, 1.604], [6.03, 8.682, 7.094], [1.335, 8.932, 8.005], [1.525, 7.18, 2.495], [8.836, 1.921, 1.817], [3.805, 7.313, 9.806]]}}, "structure_relaxed_by_dft": {"cubic_cell_side_angstrom": 10.093, "positions_angstrom": {"Al": [[6.776, 5.452, 7.28], [4.541, 6.503, 3.601], [1.686, 0.452, 3.015], [8.806, 3.183, 5.922], [4.23, 1.921, 4.338], [7.408, 9.982, 9.806], [2.566, 1.203, 0.088], [3.178, 9.195, 5.148], [4.301, 9.45, 2.328], [7.325, 7.481, 4.683], [0.708, 3.893, 0.31], [9.898, 1.724, 8.629], [6.646, 7.494, 1.577], [5.657, 3.047, 6.655], [0.686, 4.785, 7.529], [6.881, 4.403, 1.878]], "O": [[8.742, 1.129, 10.001], [5.725, 2.348, 8.247], [3.833, 2.415, 0.063], [4.048, 3.286, 5.695], [1.067, 8.9, 3.118], [4.143, 5.605, 0.053], [2.518, 7.88, 1.005], [0.084, 6.645, 1.415], [7.153, 9.743, 8.071], [5.804, 1.8, 5.314], [7.507, 5.965, 1.238], [5.223, 7.827, 8.515], [4.575, 9.392, 6.22], [6.065, 0.878, 0.292], [3.886, 2.927, 2.943], [8.412, 1.635, 5.196], [5.439, 5.092, 2.694], [9.972, 5.948, 6.534], [0.299, 5.171, 9.24], [1.129, 6.204, 4.124], [2.046, 4.159, 1.291], [9.94, 7.907, 8.898], [9.635, 4.141, 4.751], [4.068, 5.99, 5.214], [7.531, 2.947, 2.737], [1.865, 8.783, 6.217], [0.145, 0.273, 7.796], [2.354, 4.739, 7.061], [6.699, 6.968, 6.294], [3.198, 5.942, 2.563], [2.803, 0.725, 4.42], [1.124, 2.235, 9.723], [5.075, 8.292, 1.156], [8.704, 6.624, 4.3], [5.256, 0.507, 3.326], [5.851, 3.576, 0.662], [6.207, 7.433, 3.34], [2.529, 9.955, 9.032], [2.467, 7.316, 8.467], [9.206, 3.597, 0.942], [7.27, 3.94, 6.456], [7.77, 5.958, 8.631], [2.896, 0.388, 1.682], [9.81, 3.123, 7.462], [7.953, 0.36, 2.594], [7.766, 8.355, 0.446], [7.18, 9.184, 5.212], [0.42, 1.569, 2.546], [3.678, 8.293, 3.652], [5.095, 4.829, 7.283]], "Si": [[5.439, 2.266, 9.818], [9.894, 5.727, 4.926], [3.744, 4.821, 6.273]], "Ta": [[7.082, 0.741, 4.253], [9.006, 6.643, 9.882], [3.879, 4.233, 1.633], [6.028, 8.671, 7.088], [1.331, 8.912, 7.985], [1.513, 7.173, 2.519], [8.861, 1.927, 1.789], [3.764, 7.332, 9.786]]}}, "run_times": ["a learned potential's quench at 7 K/ps in LAMMPS, 4 melts to a run, 4 runs (399 atoms): 3,192 to 3,708 s each on 4 vCPUs (AMD EPYC).", "a learned potential's quench of 6 small cells in LAMMPS (77 atoms): 175 s on 4 vCPUs (AMD EPYC).", "r²SCAN relaxation, 6 runs (77 to 83 atoms): 42 to 90 s each on 16 vCPUs (Intel Xeon).", "r²SCAN single point, 6 runs (77 to 83 atoms): 8 to 14 s each on 16 vCPUs (Intel Xeon).", "HSE06 single point, 6 runs (77 to 83 atoms): 16 to 31 s each on 16 vCPUs (Intel Xeon)."]}